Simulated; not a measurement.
{"formula": "PbZr3O7", "space_group": "P2_1/m", "property": "orbital make-up of the electronic states", "method": {"name": "r²SCAN, with Löwdin's projections of the states", "program": "our DFT code", "known_error": "In our tests on 61 crystals, our DFT code and VASP agreed within 0.05 eV on a centre and 1 point on a share nine times in ten, but another choice of orbitals often changes a share by 10 to 60% of itself, and typically moves a centre by 0.1 eV, or by 0.3 for an early metal's d and 0.7 for a metal's p."}, "notes": ["Our DFT code projects the states on free atoms' orbitals, made orthogonal by Löwdin's method, and our own script averages over energy, so counts and shares are approximate.", "A shell's centre is the mean energy of the middle 80% of its filled states, over all its element's atoms, and its marks are the means around their 10% and 90% points. Its count includes its share of the bonds, so a formally empty shell has one too.", "What a shell has below the lowest energy that is counted, as in the 2s bands of N, O and F, is left out, so its count can be short.", "Energies are from the valence-band top, and states are counted down to −12 eV, or −17 for Pb 6s. A shell may have gaps between its marks, so its centre is a mean and needn't be a level. Weight in a distant band can pull a mark far out, and the centre too.", "The shares of the highest filled and the lowest empty state are means over any states that are degenerate with them. Those within 0.3 eV can differ, since a flatter band nearby can outweigh that state.", "The rest of the states lies in shells that aren't named, such as most elements' outer s, or in no orbital, as between the atoms. Most metals' empty p shells aren't projected on, so their neighbours' counts and shares take in part of that weight.", "These states are calculated without spin–orbit coupling, which would split Pb 6p.", "The remaining notes are on the crystal's structure and ground state.", "The gap in r²SCAN is typically 20 to 30% too narrow, by our tests.", "With spin–orbit coupling a gap in r²SCAN is usually too narrow, so it needn't be nearer the real one than the gap without."], "structure": {"cell": {"a": 7.059, "b": 4.005, "c": 11.647, "beta": 97.64}, "sites": [["Pb", "2e", 0.0164, 0.25, 0.3705], ["Zr", "2e", 0.3125, 0.25, 0.9318], ["Zr", "2e", 0.4498, 0.25, 0.6061], ["Zr", "2e", 0.7623, 0.25, 0.8429], ["O", "2e", 0.0509, 0.25, 0.8592], ["O", "2e", 0.1561, 0.25, 0.5575], ["O", "2e", 0.2455, 0.25, 0.1087], ["O", "2e", 0.4475, 0.25, 0.7863], ["O", "2e", 0.5294, 0.25, 0.4312], ["O", "2e", 0.6391, 0.25, 0.0162], ["O", "2e", 0.7484, 0.25, 0.6712]], "relaxed_in": "r²SCAN", "starting_structure": "a guess, made by putting other elements into another crystal's structure, and relaxing or resizing it with learned potentials"}, "values": {"filled_shells": {"Pb 6s": {"electrons_per_atom": 1.8, "centre_eV": -5.46, "lower_mark_eV": -6.8, "upper_mark_eV": -0.3}, "Pb 6p": {"electrons_per_atom": 0.9, "centre_eV": -2.67, "lower_mark_eV": -4.1, "upper_mark_eV": -0.7}, "Zr 4d": {"electrons_per_atom": 1.8, "centre_eV": -3.59, "lower_mark_eV": -4.7, "upper_mark_eV": -2.0}, "O 2p": {"electrons_per_atom": 4.9, "centre_eV": -2.59, "lower_mark_eV": -4.5, "upper_mark_eV": -1.2}}, "shares_within_0.3_eV_of_the_valence_band_top_percent": {"O 2p": 69, "Pb 6s": 20, "Pb 6p": 7, "Zr 4d": 2, "the rest": 2}, "shares_within_0.3_eV_of_the_conduction_band_bottom_percent": {"Pb 6p": 64, "Zr 4d": 14, "O 2p": 6, "the rest": 16}, "shares_of_the_highest_filled_state_percent": {"O 2p": 74, "Pb 6s": 18, "Pb 6p": 6, "Zr 4d": 2, "the rest": 1}, "shares_of_the_lowest_empty_state_percent": {"Pb 6p": 69, "O 2p": 5, "Zr 4d": 2, "the rest": 24}}, "ground_state": {"method": "r²SCAN", "program": "our DFT code", "energy_above_hull_meV_per_atom": 58, "magnetic_order": "none"}, "run_times": {"this_property": ["Our DFT code, r²SCAN single point with density of states (22 atoms, 72 k-points, 560-point k-mesh for the density of states): 43 s on 16 vCPUs (AMD EPYC)."]}}